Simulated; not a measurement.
{"material": "P6₃/mmc WS₂(0001) on Amm2 BaTiO₃(100)", "family": "junctions of semiconductors and insulators", "design": {"substrate": "BaTiO3 Amm2", "film": "WS2", "fit": 1}, "method": "One abrupt interface between two stoichiometric slabs in vacuum, at 0 K, with the film strained to the substrate. Indices are on the axes of each space group's standard setting. Each crystal was relaxed beforehand in r²SCAN+rVV10 in VASP. The learned potential PET-MAD ranked its faces and endings, and with D3 chose the arrangement, and but for magnetic metals and some other magnets set the film's thinning and inner displacements and each slab's far face, which DFT holds as they are. r²SCAN+rVV10 in our DFT code (PAW, 480 eV, dipole correction) relaxed up to 6 Å on each side of the interface, and the same atoms of each slab alone, for up to three pairs of endings. The values are those of the pair with the highest work of separation less the cost of its two cuts, which is the potential's less what the bare slabs gain in DFT. Band edges are those of the unstrained bulk crystals in HSE06, plus any spin–orbit shift from r²SCAN in VASP, lined up by the atoms' potentials in each slab's middle, and followed to the interface along any field there.", "check_against_measurements": {"summary": "The valence offsets were compared with published measurements on 103 pairs, whatever face was measured, and the conduction offsets on 40, many of them derived from measured gaps. They were 0.91 and 0.93 eV off (root mean square). Half of the valence offsets were within 0.38 eV, but 19 missed by over 1 eV, and the worst by 3.9 eV. Sorted afterwards, those with a face that is said to be made neutral by a partly filled plane, or with a warning of a field, did no better than predicting no change, and those with a gap of over 6 eV were about 1.2 eV off. The work and the dipole are unchecked. About a fifth of the library was added after this comparison: most of its magnets, ordered alloys and semimetals, every crystal of over 24 atoms, and those with Pr, Nd or a noble gas.", "properties": {"valence offset": {"bar": "missed, with a mean error in a change of 0.92 eV, against a bar of 0.35 and 1.76 for predicting no change", "least_change_taken_as_resolved": "0.95 eV"}, "conduction offset": {"bar": "missed, with a mean error in a change of 0.70 eV, against a bar of 0.35 and 1.42 for predicting no change", "least_change_taken_as_resolved": "0.95 eV"}}}, "warnings": ["Nothing tests how far the two crystals would react in time, or whether this interface could be grown. Other faces, endings or oxygen contents can give very different values."], "substrate": {"formula": "BaTiO3", "space_group": "Amm2", "lattice_lengths_A": [3.972, 5.668, 5.683], "face": "(100)", "cells_in_the_ending": 1, "outer_planes_before_relaxing": "TiO₂, BaO at 2.0 Å", "on_the_relaxed_bare_face": "each element's outermost atom lies at a depth of 0.0 Å for O, 0.1 Å for Ti and 1.9 Å for Ba", "hse06_gap_eV": 3.52, "r2scan_rvv10_gap_without_spin_orbit_coupling_eV": 2.44, "spin_orbit_coupling_included": true, "bare_ionisation_energy_eV": 7.52, "bare_electron_affinity_eV": 4.0}, "film": {"formula": "WS2", "space_group": "P6_3/mmc", "lattice_lengths_A": [3.167, 3.167, 12.419], "face": "(0001)", "cells_in_the_ending": 1, "outer_planes_before_relaxing": "S, W at 1.6 Å", "on_the_relaxed_bare_face": "each element's outermost atom lies at a depth of 0.0 Å for S and 1.5 Å for W", "note": "The lattice lengths are the unstrained crystal's, and the bare levels the strained film's.", "hse06_gap_eV": 1.5, "r2scan_rvv10_gap_without_spin_orbit_coupling_eV": 1.11, "spin_orbit_coupling_included": true, "bare_ionisation_energy_eV": 5.53, "bare_electron_affinity_eV": 4.03}, "fit": "9 cells of WS₂(0001) on 5 of BaTiO₃(100), with [1-100] along [010], in 80.5 Å² and 233 atoms; the film is strained by +3.3% and −0.3% in the plane and −0.2% along its normal", "values": {"valence_offset_eV": 1.67, "conduction_offset_eV": -0.35, "work_of_separation_J_per_m2": 0.52, "shortest_distance_across_A": 2.83, "interface_dipole_eV": -0.32, "alignment": "straddling (type I), with the lower conduction edge in WS₂ and the higher valence edge in WS₂"}, "standard_errors": {}, "definitions": {"valence_offset_eV": "The film's valence edge less the substrate's.", "conduction_offset_eV": "The film's conduction edge less the substrate's.", "work_of_separation_J_per_m2": "The energy to part the interface into two relaxed slabs, with the film still strained.", "shortest_distance_across_A": "The shortest distance between an atom of the substrate and one of the film.", "interface_dipole_eV": "How far joining raises the film's levels against the substrate's, from where a common vacuum level puts them."}, "search": ["the learned potential PET-MAD, with D3's dispersion, relaxed 32 placings of 2 pairs of endings, and has a work of separation of 0.61 J/m² for this one", "BaTiO₃ ends, before relaxing and in one cell of its face, in TiO₂, BaO at 2.0 Å", "WS₂ ends, before relaxing and in one cell of its face, in S, W at 1.6 Å"], "other_endings": ["in the same DFT with BaTiO₃ ending in BaO, TiO₂ at 2.0 Å, which ranks 0.09 J/m² behind: valence offset −0.87 eV, conduction offset −2.88 eV, dipole +0.76 eV and work of separation 0.43 J/m², with a bare ionisation energy of 3.91 eV for BaTiO₃ and S–O nearest across (its joined cell's furthest atom, of Ba, moved 0.09 Å; less sure, for a field in a slab)"], "bonding": "shortest distance across 2.83 Å (S–Ti, the film's atom first); contacts within 1.17 times their covalent radii and 0.7 Å of both atoms' shortest: S–Ti 5.0 per nm² at 2.83–3.06 Å", "structure": {"cell_A": [[-4.003, 4.013, 0.0], [-12.061, -8.027, 0.0], [0.0, 0.0, 56.0]], "symbols": "Ba O Ti O O Ba O Ti O O Ba O Ti O O Ba O Ti O O Ba O Ti O O Ba O Ti O O Ba O Ti O O Ba O Ti O O Ba O Ti O O Ba O Ti O O Ba O Ti O O Ba O Ti O O Ba O Ti O O Ba O Ti O O Ba O Ti O O Ba O Ti O O Ba O Ti O O Ba O Ti O O Ba O Ti O O Ba O Ti O O Ba O Ti O O Ba O Ti O O Ba O Ti O O Ba O Ti O O Ba O Ti O O S W S S W S S W S S W S S W S S W S S W S S W S S W S S W S S W S S W S S W S S W S S W S S W S S W S S W S S W S S W S S W S S W S S W S S W S S W S S W S S W S S W S S W S S W S S W S S W S S W S S W S S W S S W S", "substrate_atoms": 125, "positions_from_the_learned_potential_A": [[-12.05, -4.02, 6.96], [-9.98, -1.95, 6.91], [-10.07, -2.04, 8.81], [-10.0, -3.95, 8.82], [-11.98, -1.97, 8.82], [-12.04, -4.01, 10.86], [-9.98, -1.95, 10.85], [-10.08, -2.05, 12.82], [-10.0, -3.93, 12.82], [-11.96, -1.96, 12.82], [-12.05, -4.01, 14.8], [-9.98, -1.95, 14.8], [-10.08, -2.05, 16.79], [-10.0, -3.93, 16.79], [-11.96, -1.96, 16.79], [-12.05, -4.01, 18.78], [-9.98, -1.95, 18.78], [-10.1, -2.07, 20.76], [-9.99, -3.92, 20.76], [-11.95, -1.95, 20.75], [-12.04, -4.01, 22.81], [-9.98, -1.94, 22.73], [-10.1, -2.07, 24.65], [-9.97, -3.87, 24.72], [-11.9, -1.93, 24.73], [-8.03, -4.02, 6.96], [-5.97, -1.95, 6.91], [-6.05, -2.04, 8.81], [-5.99, -3.95, 8.82], [-7.97, -1.97, 8.82], [-8.03, -4.01, 10.86], [-5.97, -1.95, 10.85], [-6.07, -2.05, 12.82], [-5.98, -3.93, 12.82], [-7.95, -1.96, 12.82], [-8.03, -4.01, 14.8], [-5.97, -1.95, 14.8], [-6.07, -2.05, 16.79], [-5.98, -3.93, 16.79], [-7.95, -1.96, 16.79], [-8.03, -4.01, 18.78], [-5.97, -1.95, 18.78], [-6.09, -2.06, 20.75], [-5.98, -3.91, 20.76], [-7.93, -1.95, 20.76], [-8.04, -4.01, 22.82], [-5.96, -1.93, 22.74], [-6.11, -2.07, 24.64], [-5.95, -3.87, 24.7], [-7.91, -1.92, 24.69], [-8.02, -0.0, 6.96], [-5.96, 2.06, 6.91], [-6.04, 1.97, 8.81], [-5.98, 0.07, 8.82], [-3.95, -1.97, 8.82], [-8.02, 0.0, 10.86], [-5.96, 2.06, 10.85], [-6.06, 1.97, 12.82], [-5.97, 0.08, 12.82], [-3.94, -1.96, 12.82], [-8.02, 0.01, 14.8], [-5.96, 2.06, 14.8], [-6.06, 1.97, 16.79], [-5.97, 0.08, 16.79], [-3.94, -1.96, 16.79], [-8.02, 0.01, 18.78], [-5.96, 2.06, 18.78], [-6.08, 1.95, 20.75], [-5.96, 0.1, 20.75], [-3.92, -1.95, 20.76], [-8.03, 0.01, 22.82], [-5.95, 2.07, 22.74], [-6.08, 1.95, 24.64], [-5.94, 0.14, 24.74], [-3.87, -1.92, 24.73], [-4.01, -0.0, 6.96], [-14.01, -5.96, 6.91], [-2.03, 1.97, 8.81], [-1.97, 0.07, 8.82], [-3.94, 2.05, 8.82], [-4.01, 0.0, 10.86], [-14.01, -5.96, 10.85], [-2.04, 1.97, 12.82], [-1.96, 0.08, 12.82], [-3.93, 2.06, 12.82], [-4.01, 0.01, 14.8], [-14.01, -5.97, 14.8], [-2.04, 1.97, 16.79], [-1.96, 0.08, 16.79], [-3.93, 2.06, 16.79], [-4.01, 0.01, 18.78], [-14.01, -5.97, 18.78], [-2.06, 1.94, 20.76], [-1.95, 0.09, 20.76], [-3.91, 2.06, 20.76], [-4.01, 0.0, 22.82], [-13.99, -5.95, 22.72], [-2.07, 1.94, 24.65], [-1.92, 0.14, 24.7], [-3.86, 2.08, 24.7], [-16.06, -4.02, 6.96], [-9.99, -5.96, 6.91], [-10.08, -6.05, 8.81], [-14.02, -3.95, 8.82], [-11.99, -5.98, 8.82], [-16.06, -4.01, 10.86], [-9.99, -5.96, 10.85], [-10.09, -6.06, 12.82], [-14.01, -3.93, 12.82], [-11.97, -5.97, 12.82], [-12.06, -8.02, 14.8], [-9.99, -5.97, 14.8], [-10.09, -6.06, 16.79], [-14.01, -3.93, 16.79], [-11.97, -5.97, 16.79], [-12.06, -8.02, 18.78], [-9.99, -5.97, 18.78], [-10.11, -6.08, 20.74], [-14.0, -3.91, 20.75], [-11.95, -5.96, 20.75], [-16.06, -4.01, 22.81], [-9.98, -5.96, 22.74], [-10.12, -6.09, 24.62], [-13.97, -3.88, 24.71], [-11.92, -5.93, 24.7], [-12.39, -5.69, 49.09], [-11.94, -3.9, 47.54], [-12.39, -5.69, 45.99], [-11.95, -3.9, 42.93], [-12.4, -5.69, 41.38], [-11.95, -3.9, 39.83], [-12.4, -5.69, 36.74], [-11.95, -3.9, 35.19], [-12.4, -5.69, 33.64], [-11.96, -3.89, 30.6], [-12.4, -5.67, 29.04], [-11.96, -3.89, 27.49], [-3.45, 3.23, 49.09], [-11.06, -7.02, 47.54], [-3.44, 3.23, 45.99], [-11.07, -7.02, 42.93], [-3.45, 3.23, 41.38], [-11.07, -7.02, 39.83], [-3.46, 3.23, 36.74], [-11.07, -7.02, 35.19], [-3.46, 3.23, 33.64], [-11.08, -7.02, 30.58], [-3.47, 3.24, 29.02], [-11.07, -7.0, 27.51], [-5.68, 1.0, 49.09], [-5.24, 2.79, 47.54], [-5.68, 1.0, 45.99], [-5.24, 2.79, 42.93], [-5.69, 1.0, 41.38], [-5.25, 2.79, 39.83], [-5.69, 1.0, 36.74], [-5.25, 2.79, 35.19], [-5.69, 1.0, 33.64], [-5.25, 2.8, 30.57], [-5.7, 1.0, 29.05], [-5.28, 2.77, 27.49], [-2.56, 0.11, 49.09], [-2.12, 1.9, 47.54], [-2.56, 0.11, 45.99], [-2.13, 1.9, 42.93], [-2.57, 0.11, 41.38], [-2.13, 1.9, 39.83], [-2.57, 0.11, 36.74], [-2.13, 1.9, 35.19], [-2.57, 0.11, 33.64], [-2.14, 1.91, 30.57], [-2.58, 0.11, 29.03], [-2.12, 1.91, 27.49], [-7.92, -1.23, 49.09], [-7.47, 0.56, 47.54], [-7.92, -1.23, 45.99], [-7.48, 0.56, 42.93], [-7.92, -1.23, 41.38], [-7.48, 0.56, 39.83], [-7.93, -1.23, 36.74], [-7.48, 0.56, 35.19], [-7.93, -1.23, 33.64], [-7.49, 0.56, 30.6], [-7.93, -1.22, 29.03], [-7.49, 0.57, 27.5], [-4.8, -2.12, 49.09], [-4.35, -0.33, 47.54], [-4.8, -2.12, 45.99], [-4.36, -0.33, 42.93], [-4.81, -2.12, 41.38], [-4.36, -0.33, 39.83], [-4.81, -2.12, 36.74], [-4.36, -0.33, 35.19], [-4.81, -2.12, 33.64], [-4.36, -0.32, 30.59], [-4.8, -2.11, 29.05], [-4.37, -0.32, 27.5], [-10.15, -3.46, 49.09], [-9.71, -1.67, 47.54], [-10.15, -3.46, 45.99], [-9.72, -1.67, 42.93], [-10.16, -3.46, 41.38], [-9.72, -1.67, 39.83], [-10.16, -3.46, 36.74], [-9.72, -1.67, 35.19], [-10.16, -3.46, 33.64], [-9.73, -1.66, 30.57], [-10.18, -3.46, 29.04], [-9.73, -1.68, 27.48], [-7.03, -4.35, 49.09], [-6.59, -2.56, 47.54], [-7.03, -4.35, 45.99], [-6.6, -2.56, 42.93], [-7.04, -4.35, 41.38], [-6.6, -2.56, 39.83], [-7.04, -4.35, 36.74], [-6.6, -2.56, 35.19], [-7.04, -4.35, 33.64], [-6.61, -2.56, 30.58], [-7.05, -4.34, 29.02], [-6.58, -2.53, 27.5], [-13.27, -2.57, 49.09], [-8.82, -4.79, 47.54], [-13.27, -2.57, 45.99], [-8.83, -4.79, 42.93], [-13.28, -2.56, 41.38], [-8.83, -4.79, 39.83], [-13.28, -2.57, 36.74], [-8.84, -4.79, 35.19], [-13.28, -2.57, 33.64], [-8.83, -4.78, 30.58], [-13.28, -2.57, 29.05], [-8.85, -4.79, 27.5]], "relaxed_positions_A": [[-12.05, -4.02, 6.96], [-9.98, -1.95, 6.91], [-10.07, -2.04, 8.81], [-10.0, -3.95, 8.82], [-11.98, -1.97, 8.82], [-12.04, -4.01, 10.86], [-9.98, -1.95, 10.85], [-10.08, -2.05, 12.82], [-10.0, -3.93, 12.82], [-11.96, -1.96, 12.82], [-12.05, -4.01, 14.8], [-9.98, -1.95, 14.8], [-10.08, -2.05, 16.79], [-10.0, -3.93, 16.79], [-11.96, -1.96, 16.79], [-12.05, -4.01, 18.78], [-9.98, -1.95, 18.78], [-10.1, -2.06, 20.75], [-9.99, -3.92, 20.76], [-11.95, -1.95, 20.76], [-12.04, -4.0, 22.82], [-9.98, -1.94, 22.74], [-10.1, -2.06, 24.64], [-9.96, -3.87, 24.73], [-11.91, -1.92, 24.74], [-8.03, -4.02, 6.96], [-5.97, -1.95, 6.91], [-6.05, -2.04, 8.81], [-5.99, -3.95, 8.82], [-7.97, -1.97, 8.82], [-8.03, -4.01, 10.86], [-5.97, -1.95, 10.85], [-6.07, -2.05, 12.82], [-5.98, -3.93, 12.82], [-7.95, -1.96, 12.82], [-8.03, -4.01, 14.8], [-5.97, -1.95, 14.8], [-6.07, -2.05, 16.79], [-5.98, -3.93, 16.79], [-7.95, -1.96, 16.79], [-8.03, -4.01, 18.78], [-5.97, -1.95, 18.78], [-6.08, -2.06, 20.75], [-5.98, -3.91, 20.76], [-7.94, -1.95, 20.76], [-8.03, -4.01, 22.82], [-5.96, -1.94, 22.75], [-6.1, -2.07, 24.63], [-5.95, -3.88, 24.71], [-7.9, -1.92, 24.7], [-8.02, -0.0, 6.96], [-5.96, 2.06, 6.91], [-6.04, 1.97, 8.81], [-5.98, 0.07, 8.82], [-3.95, -1.97, 8.82], [-8.02, 0.0, 10.86], [-5.96, 2.06, 10.85], [-6.06, 1.97, 12.82], [-5.97, 0.08, 12.82], [-3.94, -1.96, 12.82], [-8.02, 0.01, 14.8], [-5.96, 2.06, 14.8], [-6.06, 1.97, 16.79], [-5.97, 0.08, 16.79], [-3.94, -1.96, 16.79], [-8.02, 0.01, 18.78], [-5.96, 2.06, 18.78], [-6.07, 1.95, 20.74], [-5.96, 0.1, 20.76], [-3.92, -1.95, 20.76], [-8.02, 0.01, 22.82], [-5.96, 2.07, 22.75], [-6.07, 1.96, 24.63], [-5.93, 0.14, 24.74], [-3.88, -1.92, 24.74], [-4.01, -0.0, 6.96], [-14.01, -5.96, 6.91], [-2.03, 1.97, 8.81], [-1.97, 0.07, 8.82], [-3.94, 2.05, 8.82], [-4.01, 0.0, 10.86], [-14.01, -5.96, 10.85], [-2.04, 1.97, 12.82], [-1.96, 0.08, 12.82], [-3.93, 2.06, 12.82], [-4.01, 0.01, 14.8], [-14.01, -5.97, 14.8], [-2.04, 1.97, 16.79], [-1.96, 0.08, 16.79], [-3.93, 2.06, 16.79], [-4.01, 0.01, 18.78], [-14.01, -5.97, 18.78], [-2.06, 1.95, 20.75], [-1.95, 0.09, 20.76], [-3.91, 2.06, 20.76], [-4.01, 0.01, 22.83], [-14.0, -5.95, 22.74], [-2.06, 1.95, 24.64], [-1.92, 0.14, 24.71], [-3.87, 2.09, 24.71], [-16.06, -4.02, 6.96], [-9.99, -5.96, 6.91], [-10.08, -6.05, 8.81], [-14.02, -3.95, 8.82], [-11.99, -5.98, 8.82], [-16.06, -4.01, 10.86], [-9.99, -5.96, 10.85], [-10.09, -6.06, 12.82], [-14.01, -3.93, 12.82], [-11.97, -5.97, 12.82], [-12.06, -8.02, 14.8], [-9.99, -5.97, 14.8], [-10.09, -6.06, 16.79], [-14.01, -3.93, 16.79], [-11.97, -5.97, 16.79], [-12.06, -8.02, 18.78], [-9.99, -5.97, 18.78], [-10.11, -6.08, 20.73], [-14.0, -3.91, 20.76], [-11.96, -5.96, 20.76], [-16.06, -4.01, 22.82], [-9.98, -5.95, 22.75], [-10.11, -6.08, 24.62], [-13.97, -3.88, 24.72], [-11.92, -5.93, 24.71], [-12.37, -5.71, 49.13], [-11.92, -3.92, 47.58], [-12.37, -5.71, 46.04], [-11.93, -3.92, 42.98], [-12.38, -5.71, 41.43], [-11.93, -3.92, 39.88], [-12.38, -5.71, 36.79], [-11.93, -3.92, 35.24], [-12.38, -5.71, 33.69], [-11.94, -3.91, 30.58], [-12.38, -5.69, 29.02], [-11.95, -3.91, 27.47], [-3.43, 3.21, 49.13], [-11.04, -7.04, 47.58], [-3.42, 3.21, 46.04], [-11.05, -7.04, 42.98], [-3.43, 3.21, 41.43], [-11.05, -7.04, 39.88], [-3.44, 3.21, 36.79], [-11.05, -7.04, 35.24], [-3.44, 3.21, 33.69], [-11.06, -7.04, 30.57], [-3.45, 3.22, 29.0], [-11.06, -7.01, 27.48], [-5.66, 0.98, 49.13], [-5.22, 2.77, 47.58], [-5.66, 0.98, 46.04], [-5.22, 2.77, 42.98], [-5.67, 0.98, 41.43], [-5.23, 2.77, 39.88], [-5.67, 0.98, 36.79], [-5.23, 2.77, 35.24], [-5.67, 0.98, 33.69], [-5.24, 2.78, 30.56], [-5.69, 0.98, 29.03], [-5.26, 2.76, 27.47], [-2.54, 0.09, 49.13], [-2.1, 1.88, 47.58], [-2.54, 0.09, 46.04], [-2.1, 1.88, 42.98], [-2.55, 0.09, 41.43], [-2.11, 1.88, 39.88], [-2.55, 0.09, 36.79], [-2.11, 1.88, 35.24], [-2.55, 0.09, 33.69], [-2.13, 1.89, 30.55], [-2.57, 0.1, 29.01], [-2.1, 1.9, 27.47], [-7.9, -1.25, 49.13], [-7.45, 0.54, 47.58], [-7.9, -1.25, 46.04], [-7.46, 0.54, 42.98], [-7.9, -1.25, 41.43], [-7.46, 0.54, 39.88], [-7.91, -1.25, 36.79], [-7.46, 0.54, 35.24], [-7.91, -1.25, 33.69], [-7.48, 0.54, 30.58], [-7.92, -1.23, 29.01], [-7.48, 0.55, 27.48], [-4.78, -2.14, 49.13], [-4.33, -0.35, 47.58], [-4.78, -2.14, 46.04], [-4.34, -0.35, 42.98], [-4.79, -2.14, 41.43], [-4.34, -0.35, 39.88], [-4.79, -2.14, 36.79], [-4.34, -0.35, 35.24], [-4.79, -2.14, 33.69], [-4.35, -0.34, 30.58], [-4.79, -2.12, 29.03], [-4.36, -0.34, 27.47], [-10.13, -3.48, 49.13], [-9.69, -1.69, 47.58], [-10.13, -3.48, 46.04], [-9.7, -1.69, 42.98], [-10.14, -3.48, 41.43], [-9.7, -1.69, 39.88], [-10.14, -3.48, 36.79], [-9.7, -1.69, 35.24], [-10.14, -3.48, 33.69], [-9.72, -1.67, 30.55], [-10.16, -3.48, 29.02], [-9.72, -1.69, 27.46], [-7.01, -4.37, 49.13], [-6.57, -2.58, 47.58], [-7.01, -4.37, 46.04], [-6.58, -2.58, 42.98], [-7.02, -4.37, 41.43], [-6.58, -2.58, 39.88], [-7.02, -4.37, 36.79], [-6.58, -2.58, 35.24], [-7.02, -4.37, 33.69], [-6.59, -2.57, 30.56], [-7.04, -4.36, 29.0], [-6.57, -2.55, 27.48], [-13.25, -2.59, 49.13], [-8.8, -4.81, 47.58], [-13.25, -2.59, 46.04], [-8.81, -4.81, 42.98], [-13.26, -2.58, 41.43], [-8.81, -4.81, 39.88], [-13.26, -2.59, 36.79], [-8.82, -4.81, 35.24], [-13.26, -2.59, 33.69], [-8.82, -4.8, 30.57], [-13.27, -2.58, 29.03], [-8.84, -4.8, 27.48]], "largest_force_eV_per_A": 0.011}, "run_times": ["structure search with the learned potential PET-MAD and D3 (233 atoms): 293 s on 16 vCPUs (Intel Xeon).", "r²SCAN+rVV10 potentials and edges of a bulk crystal in our DFT code, 2 runs (5 to 6 atoms): 7 to 17 s each on 16 vCPUs (AMD EPYC, Intel Xeon).", "HSE06 band edges of a bulk crystal in our DFT code, 2 runs (5 to 6 atoms): 10 to 19 s each on 16 vCPUs (AMD EPYC, Intel Xeon).", "r²SCAN+rVV10 relaxation of a slab in our DFT code, 5 runs (108 to 233 atoms): 62 to 1,867 s each on 16 vCPUs (AMD EPYC).", "r²SCAN+rVV10 single point of a slab in our DFT code, 5 runs (108 to 233 atoms): 62 to 718 s each on 16 vCPUs (AMD EPYC, Intel Xeon)."]}